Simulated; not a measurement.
{"subject": "Segregation of Zn to the Σ9 (221)[1-10] symmetric tilt boundary of Cu (fcc)", "series": ["Guests at the Σ9 (221)[1-10] symmetric tilt boundary of Cu (fcc), in which the guest changes", "Zn at the grain boundaries of Cu (fcc), in which the boundary changes", "Zn at the Σ9 (221)[1-10] symmetric tilt boundary of fcc metals, in which the host changes"], "method": "Plane-wave PAW r²SCAN, at a cutoff of 450 eV, with no spin–orbit coupling, zero-point energy or entropy. The periodic cell has 160 sites and one guest for every 0.77 nm² of the boundary, 9.1 Å from its images. Its size is fixed, and its second boundary, whose atoms are held, is 12.2 Å away. The learned potential PET-MAD proposed forms at the boundary from 21 starts. r²SCAN relaxed 6 of those forms, mostly the likeliest to be lowest. The perfect crystal, in a cell of 108 sites, was searched likewise. The starts had the guest both on sites and in holes, and an atom that it replaces goes to the perfect crystal. A guest beside a vacancy wasn't tried, and a large one may lie lower there. Relaxations ran to 0.015 eV/Å, looser than the program's default, on 5 k-points with a Gaussian smearing of 0.25 eV. Each energy is a single point on 31 k-points, at a smearing of 0.15 eV, with a search for lower electronic states, extrapolated to no smearing. In those the program solves a few k-points and interpolates to the rest, which isn't its default, and the search's trials take a coarser mesh. The other cells' meshes are about as dense. The other methods are such single points on r²SCAN's lowest structures, scaled to their own volume of Cu: PBEsol (360 eV, lengths × 0.9964) and RPBE (360 eV, lengths × 1.0269). Neighbours are an element's atoms up to 1.25 times as far as its nearest. A segregation energy is a form's energy less that of the guest's lowest form in the perfect crystal, so a negative one means that the boundary binds it. Whether the guest would dissolve or precipitate isn't tested.", "known_errors": "In our tests on 14 cases in metals, twice the area moved the lowest segregation energy by 0.04 eV on average (6% of the mean size, and at most 0.20 eV), and the change in the work of separation by 0.05 eV on average (5% of the mean size, and at most 0.39 eV). Harder searches on other potentials found a form over 0.05 eV lower, in the bulk or at the boundary, in none of 40 random cases, and on the faces in 1 of 40.", "lab_check": "This sort missed its lab check, of segregation energies in metals. Differences between guests' enthalpies in one metal were off by 0.43 eV, or 139% of their measured size. The median of three of our higher-energy boundaries stood for a polycrystal. Ours is the lowest site's energy at 0 K, while a measurement is made hot, and averages over many sites.", "clean_boundary": {"method": "r²SCAN", "crystal": "fcc", "sigma": 9, "disorientation_deg": 38.94, "energy_J_m2": 0.876, "excess_volume_A": 0.25, "work_of_separation_J_m2": 2.66, "roomiest_hole_radius_A": 1.96, "roomiest_hole_radius_in_the_bulk_A": 1.79, "repeat_in_coincidence_cells": 1, "found_by": "A search of 1,177 trials on interatomic potentials, ranked by the learned PET-MAD, varied the grains' slide, the boundary's number of atoms and its repeat, at the crystal's composition. r²SCAN relaxed the lowest candidates, and this is the lowest of those that ended soundly, or the simplest that ties with it."}, "in_the_perfect_crystal": [{"form": "in place of Cu", "r²SCAN": {"site_without_the_guest": {"neighbours": "12 Cu at a mean 2.53 Å", "Voronoi_volume_A3": 11.4}, "guest_to_neighbours_A": {"Cu": [2.54, 2.54, 2.54, 2.54, 2.54, 2.54, 2.54, 2.54, 2.54, 2.54, 2.54, 2.54]}, "guest_Voronoi_volume_A3": 11.6, "largest_move_of_the_host_A": 0.02, "guest_Bader_charge_e": 0.24}}], "at_the_boundary": [{"form": "in place of Cu, 1.6 Å from the plane", "such_places_per_nm2": 10.43, "r²SCAN": {"site_without_the_guest": {"neighbours": "12 Cu at a mean 2.58 Å", "Voronoi_volume_A3": 12.1}, "guest_to_neighbours_A": {"Cu": [2.49, 2.5, 2.51, 2.51, 2.54, 2.54, 2.59, 2.59, 2.6, 2.6, 2.61, 3.05]}, "guest_Voronoi_volume_A3": 12.4, "largest_move_of_the_host_A": 0.05, "guest_Bader_charge_e": 0.24, "segregation_energy_eV": -0.05}}, {"form": "in place of Cu, 1.1 Å from the plane (the roomiest site)", "such_places_per_nm2": 10.43, "r²SCAN": {"site_without_the_guest": {"neighbours": "10 Cu at a mean 2.50 Å", "Voronoi_volume_A3": 12.4}, "guest_to_neighbours_A": {"Cu": [2.37, 2.47, 2.47, 2.55, 2.55, 2.56, 2.57, 2.58, 2.59, 2.59]}, "guest_Voronoi_volume_A3": 12.7, "largest_move_of_the_host_A": 0.06, "guest_Bader_charge_e": 0.28, "segregation_energy_eV": -0.04}}, {"form": "in place of Cu, 0.5 Å from the plane", "such_places_per_nm2": 10.43, "r²SCAN": {"site_without_the_guest": {"neighbours": "10 Cu at a mean 2.47 Å", "Voronoi_volume_A3": 11.7}, "guest_to_neighbours_A": {"Cu": [2.38, 2.48, 2.48, 2.49, 2.5, 2.5, 2.5, 2.5, 2.54, 2.55]}, "guest_Voronoi_volume_A3": 12.1, "largest_move_of_the_host_A": 0.06, "guest_Bader_charge_e": 0.19, "segregation_energy_eV": -0.04}}, {"form": "in place of Cu, 2.2 Å from the plane", "such_places_per_nm2": 10.43, "r²SCAN": {"site_without_the_guest": {"neighbours": "11 Cu at a mean 2.52 Å", "Voronoi_volume_A3": 12.0}, "guest_to_neighbours_A": {"Cu": [2.48, 2.49, 2.5, 2.51, 2.53, 2.54, 2.54, 2.54, 2.57, 2.58, 2.6]}, "guest_Voronoi_volume_A3": 12.3, "largest_move_of_the_host_A": 0.06, "guest_Bader_charge_e": 0.24, "segregation_energy_eV": -0.02}}, {"form": "in place of Cu, 3.4 Å from the plane", "such_places_per_nm2": 10.43, "r²SCAN": {"site_without_the_guest": {"neighbours": "12 Cu at a mean 2.54 Å", "Voronoi_volume_A3": 11.5}, "guest_to_neighbours_A": {"Cu": [2.52, 2.53, 2.53, 2.54, 2.54, 2.55, 2.55, 2.55, 2.56, 2.57, 2.58, 2.58]}, "guest_Voronoi_volume_A3": 11.7, "largest_move_of_the_host_A": 0.05, "guest_Bader_charge_e": 0.26, "segregation_energy_eV": 0.01}}, {"form": "in place of Cu, 2.9 Å from the plane (the tightest site)", "such_places_per_nm2": 10.43, "r²SCAN": {"site_without_the_guest": {"neighbours": "12 Cu at a mean 2.52 Å", "Voronoi_volume_A3": 11.3}, "guest_to_neighbours_A": {"Cu": [2.47, 2.5, 2.53, 2.53, 2.54, 2.54, 2.55, 2.55, 2.55, 2.56, 2.57, 2.57]}, "guest_Voronoi_volume_A3": 11.5, "largest_move_of_the_host_A": 0.06, "guest_Bader_charge_e": 0.25, "segregation_energy_eV": 0.04}}], "lowest_form": {"segregation_energy_eV": {"r²SCAN": -0.05, "PBEsol": -0.06, "RPBE": -0.05}, "agreement": "In PBEsol the boundary binds the guest. In r²SCAN and RPBE the value is within 0.05 eV of zero. They span 0.01 eV, or 17% of the largest."}, "cohesion": {"method": "The cell is parted at the weakest cut that was found for the clean boundary (others may be as weak) by 13 Å of vacuum, with a dipole correction, and relaxed. The change in the work of separation is the guest's energy on the faces less that in its lowest form at the boundary (Rice and Wang's measure), so a positive one strengthens it and a negative one embrittles it. This is ideal brittle parting, with no plasticity, and it matters only as far as the guest gathers there. r²SCAN relaxed 4 of the potential's forms on the faces.", "lab_check": "This sort passed its lab check, of the sign of a guest's effect on cohesion in metals. Most of those measurements are loose, and the size of the change is unchecked.", "with_the_guest_in_its_lowest_form_on_or_just_under_either_face": {"form": "in place of Cu, in the outermost plane of a face", "r²SCAN": {"site_without_the_guest": {"neighbours": "7 Cu at a mean 2.48 Å"}, "guest_to_neighbours_A": {"Cu": [2.51, 2.51, 2.52, 2.52, 2.54, 2.54, 2.54]}, "largest_move_of_the_host_A": 0.03, "guest_Bader_charge_e": 0.18, "change_in_work_function_eV": 0.0, "segregation_energy_eV": -0.29}, "change_in_work_of_separation_eV_per_guest": {"r²SCAN": -0.23, "PBEsol": -0.24, "RPBE": -0.19}, "at_this_coverage": {"r²SCAN": {"J_m2": -0.05, "percent_of_the_clean_work": -1.8}}, "agreement": "The methods agree on the sign. In r²SCAN, PBEsol and RPBE it lowers the work of separation of the boundary. They span 0.05 eV, or 21% of the largest."}, "with_the_guest_left_where_that_cut_finds_it": {"form": "in place of Cu, 0.9 Å beneath the outermost plane of a face, though open to the vacuum", "r²SCAN": {"site_without_the_guest": {"neighbours": "9 Cu at a mean 2.51 Å"}, "guest_to_neighbours_A": {"Cu": [2.51, 2.51, 2.52, 2.52, 2.54, 2.54, 2.65, 2.65, 2.67]}, "largest_move_of_the_host_A": 0.03, "guest_Bader_charge_e": 0.22, "change_in_work_function_eV": 0.0, "segregation_energy_eV": -0.24}, "change_in_work_of_separation_eV_per_guest": {"r²SCAN": -0.19, "PBEsol": -0.19, "RPBE": -0.16}, "at_this_coverage": {"r²SCAN": {"J_m2": -0.04, "percent_of_the_clean_work": -1.5}}, "agreement": "The methods agree on the sign. In r²SCAN, PBEsol and RPBE it lowers the work of this parting, which isn't the easiest. They span 0.03 eV, or 16% of the largest."}}, "structure": {"about": "The lowest form at the boundary, relaxed in r²SCAN, in Å, from the guest outwards. The boundary is normal to z.", "cell": [[5.057, 7.585, 0.0], [-5.057, 7.585, 0.0], [0.0, 0.0, 24.346]], "atoms": "Zn 0.00 0.00 0.00; Cu 1.27 0.46 2.10; Cu -1.28 0.46 2.10; Cu 1.27 -2.05 -0.70; Cu -1.27 -2.05 -0.70; Cu -2.54 0.02 -0.02; Cu 2.54 0.02 -0.02; Cu -0.01 -0.79 -2.47; Cu -1.26 2.21 0.49; Cu 1.28 2.21 0.49; Cu 1.27 1.31 -1.86; Cu -1.28 1.31 -1.86; Cu -0.01 -1.59 2.60; Cu 0.01 -3.33 0.99; Cu 2.53 -0.79 -2.46; Cu -2.54 -0.79 -2.46; Cu 0.00 3.43 -1.33; Cu 2.52 -1.59 2.59; Cu -2.54 -1.59 2.59; Cu -0.01 1.77 3.76; Cu -2.52 -3.33 0.99; Cu 2.53 -3.33 0.99; Cu 3.79 0.46 2.08; Cu 0.00 -4.15 -1.33; Cu -3.80 0.46 2.08; Cu 0.01 4.25 0.99; Cu 1.26 -2.88 -3.10; Cu 3.79 1.30 -1.85; Cu -1.27 -2.88 -3.10; Cu -3.80 1.30 -1.85; Cu 1.25 0.47 -4.24; Cu -1.28 0.47 -4.24; Cu 2.52 3.43 -1.33; Cu -2.53 3.43 -1.33; Cu -0.01 2.58 -3.66; Cu 1.25 -0.35 4.40; Cu -1.28 -0.35 4.40; Cu 2.52 1.77 3.76; Cu -2.54 1.77 3.76; Cu 1.26 -3.76 3.09; Cu -1.27 -3.76 3.09; Cu 1.26 3.82 3.09; Cu -1.27 3.82 3.09; Cu -0.02 -1.62 -4.87; Cu 2.52 2.58 -3.66; Cu -2.54 2.58 -3.66; Cu -0.01 -2.48 4.93; Cu -1.25 -5.38 0.49; Cu 1.27 -5.38 0.49; Cu 3.78 0.47 -4.24; Cu 2.51 -1.62 -4.87; Cu -3.80 0.47 -4.24; Cu -2.54 -1.62 -4.87; Cu -1.26 5.55 -0.69; Cu 1.26 5.55 -0.69; Cu 1.25 4.70 -3.09; Cu -1.27 4.71 -3.09; Cu 3.78 -0.35 4.40; Cu -3.80 -0.35 4.40; Cu 2.52 -2.48 4.92; Cu -2.54 -2.48 4.92; Cu -0.01 -5.01 -3.66; Cu -0.02 0.92 6.16; Cu -0.02 1.74 -6.02; Cu 1.25 3.01 5.53; Cu -1.28 3.01 5.53; Cu -0.01 6.00 2.58; Cu 2.51 0.92 6.16; Cu 1.25 -3.72 -5.45; Cu -1.28 -3.72 -5.45; Cu -2.54 0.92 6.16; Cu 2.51 1.74 -6.02; Cu -2.55 1.73 -6.02; Cu 1.24 -0.35 -6.65; Cu -1.29 -0.36 -6.65; Cu 1.25 3.86 -5.45; Cu -1.28 3.86 -5.45; Cu -0.01 -5.81 3.76; Cu 1.25 -1.21 6.73; Cu -1.28 -1.21 6.73; Cu -0.01 5.10 4.92; Cu -0.01 6.80 -2.46; Cu 1.25 -4.57 5.53; Cu -1.28 -4.57 5.53; Cu 0.00 -7.56 -0.02; Cu 3.77 -0.36 -6.65; Cu -0.02 -2.45 -7.26; Cu -3.82 -0.36 -6.65; Cu -0.02 5.97 -4.87; Cu 3.78 -1.21 6.73; Cu -3.81 -1.21 6.73; Cu -0.02 -3.32 7.31; Cu 2.50 -2.45 -7.26; Cu -2.55 -2.45 -7.26; Cu 1.24 2.18 7.94; Cu -1.28 2.18 7.94; Cu -0.02 -5.85 -6.02; Cu 2.51 -3.32 7.31; Cu -2.55 -3.32 7.31; Cu 1.24 3.00 -7.78; Cu -1.29 3.00 -7.78; Cu -0.02 4.27 7.31; Cu -0.03 0.89 -8.42; Cu -0.02 0.07 8.52; Cu 2.50 0.89 -8.42; Cu -2.56 0.89 -8.42; Cu 2.51 0.07 8.52; Cu -0.02 5.14 -7.25; Cu -2.55 0.07 8.52; Cu -0.02 -6.66 6.16; Cu 1.24 -4.58 -7.78; Cu -1.29 -4.58 -7.78; Cu 1.23 -1.17 -9.08; Cu -1.30 -1.17 -9.08; Cu 1.24 -2.05 9.09; Cu -1.29 -2.05 9.09; Cu 1.24 -5.40 7.94; Cu -1.28 -5.40 7.94; Cu 3.76 -1.17 -9.08; Cu -3.82 -1.17 -9.08; Cu -0.03 -3.34 -9.59; Cu -0.03 3.44 9.72; Cu 1.23 2.20 -10.09; Cu -1.30 2.20 -10.09; Cu 2.50 -3.34 -9.59; Cu -2.56 -3.34 -9.59; Cu 1.24 1.35 10.32; Cu -0.03 4.25 -9.59; Cu -1.29 1.35 10.32; Cu -0.03 -4.15 9.72; Cu 2.50 3.44 9.72; Cu -2.55 3.44 9.72; Cu 1.24 5.53 9.09; Cu -1.29 5.53 9.09; Cu -0.03 -6.70 -8.42; Cu -0.03 -0.79 10.85; Cu 3.77 1.35 10.32; Cu -3.82 1.35 10.32; Cu 2.50 -0.79 10.85; Cu -2.56 -0.79 10.85; Cu -0.03 -1.59 -11.18; Cu -0.02 -7.51 8.52; Cu 1.23 -5.39 -10.09; Cu -1.30 -5.39 -10.09; Cu 2.50 -1.59 -11.18; Cu -2.56 -1.59 -11.18; Cu 1.23 0.46 -11.69; Cu -1.30 0.46 -11.69; Cu 1.23 -2.90 11.49; Cu -1.29 -2.90 11.49; Cu 3.76 0.45 -11.69; Cu -3.82 0.45 -11.69; Cu -0.03 2.63 12.15; Cu 1.23 4.68 11.49; Cu -1.29 4.68 11.49; Cu 2.50 2.63 12.15; Cu -0.03 5.99 -11.18; Cu -2.56 2.63 12.15; Cu -0.03 6.80 10.85; Cu -0.03 -4.96 12.15"}, "run_times": ["relaxations with the learned potential PET-MAD, which propose the guest's sites, 3 runs (108 to 160 atoms): 111 to 260 s each on 16 vCPUs (AMD EPYC, Intel Xeon).", "r²SCAN relaxation, 5 runs (108 to 160 atoms): 78 to 235 s each on 8 vCPUs (AMD EPYC).", "r²SCAN single point, with a search for lower electronic states, in the DFT code (108 atoms): 354 s on 16 vCPUs (AMD EPYC).", "r²SCAN single point, with a search for lower electronic states, in the DFT code, 9 runs (108 to 160 atoms): 32 to 87 s each on one H200.", "PBEsol stresses of the perfect crystal, for its lattice, in the DFT code (1 atoms): 4 s on 16 vCPUs (AMD EPYC).", "PBEsol single point, with a search for lower electronic states, in the DFT code, 2 runs (108 atoms): 319 to 584 s each on 8 vCPUs (AMD EPYC).", "RPBE stresses of the perfect crystal, for its lattice, in the DFT code (1 atoms): 5 s on 16 vCPUs (AMD EPYC).", "RPBE single point, with a search for lower electronic states, in the DFT code, 2 runs (108 atoms): 466 to 612 s each on 8 vCPUs (AMD EPYC).", "r²SCAN relaxation (160 atoms): 10 s on one H100.", "r²SCAN relaxation, 12 runs (160 to 161 atoms): 10 to 19 s each on one H200.", "r²SCAN single point, with a search for lower electronic states, in the DFT code, 2 runs (160 atoms): 52 to 55 s each on one H100.", "PBEsol single point, with a search for lower electronic states, in the DFT code, 4 runs (160 atoms): 25 to 35 s each on one H200.", "RPBE single point, with a search for lower electronic states, in the DFT code, 5 runs (160 atoms): 27 to 38 s each on one H200.", "PBEsol single point, with a search for lower electronic states, in the DFT code (160 atoms): 33 s on one H100."]}